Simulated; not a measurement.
{"series": "Wet etching by F⁻, with 3 further water molecules: B(OH)₂ bound to a bridge", "what_changes": "the group that leaves", "about": "These values are gathered from the members' own records, and the series may have further members that aren't given here. A pair of members is compared in the methods that have both. The methods disagree on it if two put it in opposite orders, each by more than any stated margin, and it's otherwise too close to tell if one is within that margin. Signs are counted likewise. A percentage is null where the mean size is within the margin. Agreement between methods doesn't show that they're right.", "quantities": [{"quantity": "the free-energy barrier at 25 °C, in kJ/mol, as the largest rise from the separate reactants, their complex or an intermediate", "methods_and_checks": ["Each cluster is a free molecule, whose name gives the bond that breaks after a dash, or as atoms 1 and 2 of its SMILES, and one step's rate isn't a film's etch rate. The functionals' values are def2-TZVPD single points by PySCF 2.15.1, in SMD water unless another continuum is named, on B3LYP-D4's structures, which a learned potential proposed, and with B3LYP-D4's vibrations. Any CCSD(T) is Psi4 1.11's DLPNO, with MP2's correction to the basis limit and ωB97M-V's solvation. The separate reactants are the cluster alone, and the etchant with its waters, each at 1 mol/L but for water, which is pure. Every method's barrier is along the path whose top is the lowest found by ωB97M-V, though it may start from a minimum beside that path, and every method's highest free energy is on that same path, which needn't be the lowest by the other methods. These calculations missed their check against measurements. ωB97M-V's barriers are 13 kJ/mol (17%) off on average for molecules in water, and order 49 of 53 clearly different pairs rightly, but its differences are about as far off as the measured ones are large. Against films' etch rates it's 27 kJ/mol (30%) off for Si, Ge and their compounds, and 44 (54%) too low for metals' oxides. It orders only 24 of 35 clear pairs of films rightly, and wrongly makes nitride faster than silica in dilute HF, and Ge slower than Si in H₂O₂."], "members": [{"member": "B(OH)₂–OB(OH)₂", "note": "Associative.", "ωB97M-V": 67.7, "PBE0-D3(BJ)": 69.2, "r²SCAN-D4": 59.4, "LC-ωPBE-D3(BJ)": 77.6, "CCSD(T)": 70.1, "ωB97M-V in C-PCM": 67.3}, {"member": "B(OH)₂–OSi(OH)₃", "note": "Associative.", "ωB97M-V": 63.6, "PBE0-D3(BJ)": 65.1, "r²SCAN-D4": 58.5, "LC-ωPBE-D3(BJ)": 74.7, "CCSD(T)": 68.4, "ωB97M-V in C-PCM": 65.2}, {"member": "B(OH)₂–OPO(OH)₂", "note": "Associative.", "ωB97M-V": 32.8, "PBE0-D3(BJ)": 35.0, "r²SCAN-D4": 33.7, "LC-ωPBE-D3(BJ)": 38.6, "CCSD(T)": 32.6, "ωB97M-V in C-PCM": 36.0}, {"member": "B(OH)₂–NHSiH₃", "note": "Associative.", "ωB97M-V": 72.5, "PBE0-D3(BJ)": 69.1, "r²SCAN-D4": 59.7, "LC-ωPBE-D3(BJ)": 73.8, "CCSD(T)": 79.1, "ωB97M-V in C-PCM": 75.4}, {"member": "B(OH)₂–NHBH₂", "note": "Associative.", "ωB97M-V": 114.4, "PBE0-D3(BJ)": 112.6, "r²SCAN-D4": 102.2, "LC-ωPBE-D3(BJ)": 119.8, "CCSD(T)": 119.1, "ωB97M-V in C-PCM": 111.9}], "agreement": {"margin": 4.0, "all methods": {"on_each_member's_sign": {"agree": 5, "disagree": 0}, "on_each_pair's_order": {"agree": 7, "disagree": 0, "too_close_to_tell": 3}}, "PBE0-D3(BJ) against ωB97M-V": {"on_each_member's_sign": {"agree": 5, "disagree": 0}, "on_each_pair's_order": {"agree": 8, "disagree": 0, "too_close_to_tell": 2}, "mean_difference": 0.0, "mean_absolute_difference_as_percent_of_the_mean_size": 3.0, "mean_absolute_difference_in_changes_between_members_as_percent_of_their_mean_size": 8.4}, "r²SCAN-D4 against ωB97M-V": {"on_each_member's_sign": {"agree": 5, "disagree": 0}, "on_each_pair's_order": {"agree": 7, "disagree": 0, "too_close_to_tell": 3}, "mean_difference": -7.5, "mean_absolute_difference_as_percent_of_the_mean_size": 11.2, "mean_absolute_difference_in_changes_between_members_as_percent_of_their_mean_size": 20.0}, "LC-ωPBE-D3(BJ) against ωB97M-V": {"on_each_member's_sign": {"agree": 5, "disagree": 0}, "on_each_pair's_order": {"agree": 7, "disagree": 0, "too_close_to_tell": 3}, "mean_difference": 6.7, "mean_absolute_difference_as_percent_of_the_mean_size": 9.5, "mean_absolute_difference_in_changes_between_members_as_percent_of_their_mean_size": 14.0}, "CCSD(T) against ωB97M-V": {"on_each_member's_sign": {"agree": 5, "disagree": 0}, "on_each_pair's_order": {"agree": 9, "disagree": 0, "too_close_to_tell": 1}, "mean_difference": 3.66, "mean_absolute_difference_as_percent_of_the_mean_size": 5.3, "mean_absolute_difference_in_changes_between_members_as_percent_of_their_mean_size": 9.3}, "ωB97M-V in C-PCM against ωB97M-V": {"on_each_member's_sign": {"agree": 5, "disagree": 0}, "on_each_pair's_order": {"agree": 9, "disagree": 0, "too_close_to_tell": 1}, "mean_difference": 0.96, "mean_absolute_difference_as_percent_of_the_mean_size": 3.0, "mean_absolute_difference_in_changes_between_members_as_percent_of_their_mean_size": 8.5}}}, {"quantity": "the path's highest free energy above the separate reactants at 25 °C, in kJ/mol", "methods_and_checks": ["Each cluster is a free molecule, whose name gives the bond that breaks after a dash, or as atoms 1 and 2 of its SMILES, and one step's rate isn't a film's etch rate. The functionals' values are def2-TZVPD single points by PySCF 2.15.1, in SMD water unless another continuum is named, on B3LYP-D4's structures, which a learned potential proposed, and with B3LYP-D4's vibrations. Any CCSD(T) is Psi4 1.11's DLPNO, with MP2's correction to the basis limit and ωB97M-V's solvation. The separate reactants are the cluster alone, and the etchant with its waters, each at 1 mol/L but for water, which is pure. Every method's barrier is along the path whose top is the lowest found by ωB97M-V, though it may start from a minimum beside that path, and every method's highest free energy is on that same path, which needn't be the lowest by the other methods. These calculations missed their check against measurements. ωB97M-V's barriers are 13 kJ/mol (17%) off on average for molecules in water, and order 49 of 53 clearly different pairs rightly, but its differences are about as far off as the measured ones are large. Against films' etch rates it's 27 kJ/mol (30%) off for Si, Ge and their compounds, and 44 (54%) too low for metals' oxides. It orders only 24 of 35 clear pairs of films rightly, and wrongly makes nitride faster than silica in dilute HF, and Ge slower than Si in H₂O₂."], "members": [{"member": "B(OH)₂–OB(OH)₂", "ωB97M-V": 67.7, "PBE0-D3(BJ)": 69.2, "r²SCAN-D4": 59.4, "LC-ωPBE-D3(BJ)": 77.6, "CCSD(T)": 70.1, "ωB97M-V in C-PCM": 64.1}, {"member": "B(OH)₂–OSi(OH)₃", "ωB97M-V": 63.3, "PBE0-D3(BJ)": 64.9, "r²SCAN-D4": 53.9, "LC-ωPBE-D3(BJ)": 74.7, "CCSD(T)": 68.4, "ωB97M-V in C-PCM": 55.1}, {"member": "B(OH)₂–OPO(OH)₂", "ωB97M-V": 0.6, "PBE0-D3(BJ)": -1.9, "r²SCAN-D4": -10.3, "LC-ωPBE-D3(BJ)": 5.3, "CCSD(T)": 7.0, "ωB97M-V in C-PCM": -8.5}, {"member": "B(OH)₂–NHSiH₃", "ωB97M-V": 72.5, "PBE0-D3(BJ)": 69.1, "r²SCAN-D4": 59.7, "LC-ωPBE-D3(BJ)": 73.8, "CCSD(T)": 79.1, "ωB97M-V in C-PCM": 75.4}, {"member": "B(OH)₂–NHBH₂", "ωB97M-V": 114.4, "PBE0-D3(BJ)": 112.6, "r²SCAN-D4": 102.2, "LC-ωPBE-D3(BJ)": 119.8, "CCSD(T)": 119.1, "ωB97M-V in C-PCM": 111.9}], "agreement": {"margin": 4.0, "all methods": {"on_each_member's_sign": {"agree": 4, "disagree": 1}, "on_each_pair's_order": {"agree": 7, "disagree": 0, "too_close_to_tell": 3}}, "PBE0-D3(BJ) against ωB97M-V": {"on_each_member's_sign": {"agree": 4, "disagree": 0, "too_close_to_tell": 1}, "on_each_pair's_order": {"agree": 9, "disagree": 0, "too_close_to_tell": 1}, "mean_difference": -0.92, "mean_absolute_difference_as_percent_of_the_mean_size": 3.4, "mean_absolute_difference_in_changes_between_members_as_percent_of_their_mean_size": 5.9}, "r²SCAN-D4 against ωB97M-V": {"on_each_member's_sign": {"agree": 4, "disagree": 0, "too_close_to_tell": 1}, "on_each_pair's_order": {"agree": 9, "disagree": 0, "too_close_to_tell": 1}, "mean_difference": -10.7, "mean_absolute_difference_as_percent_of_the_mean_size": 16.8, "mean_absolute_difference_in_changes_between_members_as_percent_of_their_mean_size": 5.0}, "LC-ωPBE-D3(BJ) against ωB97M-V": {"on_each_member's_sign": {"agree": 4, "disagree": 0, "too_close_to_tell": 1}, "on_each_pair's_order": {"agree": 7, "disagree": 0, "too_close_to_tell": 3}, "mean_difference": 6.54, "mean_absolute_difference_as_percent_of_the_mean_size": 10.3, "mean_absolute_difference_in_changes_between_members_as_percent_of_their_mean_size": 10.7}, "CCSD(T) against ωB97M-V": {"on_each_member's_sign": {"agree": 4, "disagree": 0, "too_close_to_tell": 1}, "on_each_pair's_order": {"agree": 9, "disagree": 0, "too_close_to_tell": 1}, "mean_difference": 5.04, "mean_absolute_difference_as_percent_of_the_mean_size": 7.9, "mean_absolute_difference_in_changes_between_members_as_percent_of_their_mean_size": 4.3}, "ωB97M-V in C-PCM against ωB97M-V": {"on_each_member's_sign": {"agree": 4, "disagree": 0, "too_close_to_tell": 1}, "on_each_pair's_order": {"agree": 10, "disagree": 0}, "mean_difference": -4.1, "mean_absolute_difference_as_percent_of_the_mean_size": 8.3, "mean_absolute_difference_in_changes_between_members_as_percent_of_their_mean_size": 12.5}}}]}